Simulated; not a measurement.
{"formula": "Rh2RuO6", "space_group": "P4_2/mnm", "property": "magnetic ground state among collinear orders", "method": {"name": "r²SCAN", "program": "dft", "known_error": "On oxides and halides that come out as metals without a U in our tests, it told rightly whether a magnet has a net moment or is an antiferromagnet in 25 of 44, and gave moments to 32 of 38 that have no magnetic order. Its competing phases and elements may have used any of our builds. Put on one zero, their energies agreed within 0.13 meV per atom in nine of ten, but about one magnetic run in fifty ended in another state."}, "notes": ["The moments are spins alone, and a site's is that within a sphere whose radius is about 0.4 of its atom's shortest bond.", "Without a U, r²SCAN can turn an insulating oxide or halide with moments into a metal.", "r²SCAN can give a metal moments that are too large, or that the real one lacks, and can choose the wrong order."], "caution": "Some of these results are doubtful; see the notes after them.", "structure": {"cell": {"a": 4.487, "c": 9.278}, "sites": [["Rh", "4e", 0, 0, 0.333], ["Ru", "2a", 0, 0, 0], ["O", "4f", 0.3015, 0.3015, 0], ["O", "8j", 0.3088, 0.3088, 0.3352]], "relaxed_in": "r²SCAN", "starting_structure": "a guess, made by putting other elements into another crystal's structure, and relaxing or resizing it with learned potentials"}, "values": {"magnetic_order": "ferrimagnetic", "kind_of_order_is_decided_in_this_method": false, "net_moment_μB_per_formula_unit": 0.04, "magnetisation_T": 0.005, "site_moments_μB": {"Rh": 0.12, "Ru": -0.26}, "spin_polarisation_at_fermi_level_percent": -45, "list_of_orders": [{"order": "parallel spins on Ru with Rh opposed", "energy_meV_per_magnetic_atom": 0}, {"order": "no moments", "energy_meV_per_magnetic_atom": 0.1}]}, "ground_state": {"method": "r²SCAN", "program": "dft", "energy_above_hull_meV_per_atom": 0}, "notes_on_the_results": {"notes": ["By their coarse meshes of k-points, the list's energies can be several meV off.", "The polarisation is averaged over about 0.1 eV, and is negative since it favours the minority spin.", "The magnetic order is undecided, since the lowest states are too close to rank with confidence. The values are for one of them. The sites' moments are largely cancelled by an opposed spin that is spread over the other atoms and between them.", "This is the lowest state found from nine collinear starts. The list's distances and energies, per Ru, are from rougher runs with fewer k-points, on the structure relaxed from parallel spins. With the full k-points, and relaxed only where that promised a gain, the best other state whose large spins aren't parallel lies 2.8 meV per Ru higher."]}}